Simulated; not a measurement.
{"property": "local vibrational modes of a defect", "host": "monoclinic HfO₂", "formula": "HfO2", "defect": "Zr on a site of Hf paired with an interstitial O", "symbol": "Zr_Hf–O_i", "charge": "0", "space_group_of_the_host": "P2_1/c", "series": ["Local modes of an interstitial O paired with another defect, in monoclinic HfO₂", "Local modes of Zr_Hf–O_i in monoclinic HfO₂, by charge", "Local modes of Zr_Hf–O_i(0) across hosts"], "method": "Every value is calculated by DFT, and not measured, in the plane-wave PAW program VASP 6.6.1, and is in the meta-GGA r²SCAN unless it's under another method's name. The cell has 96 sites, on the lattice of r²SCAN in our DFT code, with one mean-value k-point, a cutoff of 500 eV and the PAW files Hf_sv_GW, O_GW_new and Zr_sv_GW. Each run began with a rough one in PBEsol. The form and spin that it starts from were the lowest at this charge in HSE06, in a search of many sites, shapes and spins in our DFT code, on an earlier build, in which this charge is stable for some Fermi levels. That leaves out states whose carrier spreads into the host's bands. Such a search misses a lower form in about 4% of cases. r²SCAN relaxed that start, and moved the light atom (O#1) by ±0.02 Å along three axes. The other force constants began as the perfect supercell's in r²SCAN, with guessed springs for new bonds. Those that a local mode needs were then calculated, by further moves along it, until at least 95% of it lay along calculated moves. That analysis is by our own code. To compare methods, the screened hybrid HSE06 and the GGAs PBEsol and RPBE were each set to relax the defect in that cell, and to move it there along the highest of those modes, up to three (only the highest of a degenerate set), allowing for a small change in their shape. All keep that one lattice. Each method's own would change its values. There is no dispersion term, spin–orbit coupling, temperature or zero-point expansion of the lattice.", "lab_check": "For modes of heavier atoms, r²SCAN passed a check against 45 measured lines in semiconductors, with none in an oxide. It found no mode for one. Its harmonic values of the rest were 2.0% off on average and 9% at worst, and its changes between defects in one host were 8% off, with the right sign in 269 of the 270 that were over 3%. HSE06 was about 2% off, and PBEsol and RPBE 3 to 4% too low. Over both H and heavier atoms, 45 isotope shifts were 4.6% off. Most of the measured lines were read in abstracts, reviews and tables, and no mode in a gap of the host's bands was among them.", "known_error": "In 95 defects in oxides, nitrides and other crystals with wide gaps, a cell of about twice this size changed local modes by 0.5% on average and 2.6% at most, but for one that relaxed otherwise. A 2×2×2 k-mesh changed those of about 120 defects by 0.2% on average and 3% at most. Harder PAW files at 950 eV changed 115 defects' modes by 0.5% on average and 7% at most. Moving every atom changed three defects' by at most 0.2%. A mode near a band's edge can count as local in one cell and not in another, and one can be missed if it's weakly localised, above all in a gap, or if it lies mostly on a displaced neighbour. Under 1,000 cm⁻¹ HSE06's values, which come from its forces, are now and then rough. ", "definitions": "A local mode here lies outside the perfect crystal's phonon bands (over 1% above their top, or in a gap and 2.5% clear of them), and has at least 30% of its kinetic energy on the light atoms and their neighbours. The defect's other atoms may have modes of their own, which are given apart, and only where they were calculated and lie over 2% above the bands. The point group is that of the atoms within about 3 Å of the defect, to 0.05 Å. Modes that it makes degenerate are given as one, at their mean, since the cell's shape and its k-points can split them, and can lower the point group too. Wavenumbers are harmonic unless they're called anharmonic, and are for each element's commonest isotope. Whether a mode shows in infrared absorption or Raman scattering isn't calculated. A light atom's force constants and own wavenumbers are with every other atom held, along its three principal axes, and aren't lines of a spectrum. Its quartiles are those of the wavenumbers among which its kinetic energy along that axis is shared once all atoms move. Inside the host's bands these are rough, since they rest mostly on the perfect crystal's force constants, and are no sharp lines. A small v is a vacancy.", "notes": ["RPBE has no values, as by our test it relaxed to another structure, or put the unpaired electrons elsewhere."], "structure_in_r²SCAN": {"shape": "One Zr lies on a 7-fold site of Hf, with 8 O at 2.08 to 2.30 Å. One O lies 0.80 Å from a 3-fold site of O, with 1 O at 1.48 Å, 1 Zr at 2.19 Å and 2 Hf at 2.26 to 2.47 Å. Those two atoms are 2.19 Å apart.", "point_group": "C1", "atoms_Å": {"O#1": "0.000 0.000 0.000", "O#2": "0.645 1.025 -0.853", "Zr#3": "2.097 -0.596 -0.213", "Hf#4": "-0.849 2.080 0.280", "Hf#5": "-0.397 -0.136 -2.433"}, "largest_force_left_eV/Å": 0.008}, "electrons_in_r²SCAN": {"net_spin_μB": 0, "least_gap_within_one_spin_at_the_k_point_eV": 4.47, "energies_of_other_net_spins_above_it_unrelaxed_eV": {"2 μB": 3.81}}, "top_of_the_host's_phonon_bands_in_r²SCAN": "820 cm⁻¹, from the force constants of a perfect cell of 144 sites. Those lack the long-range field of the longest longitudinal optical waves, which may lie higher, or in a gap. Without that field a gap among the optical bands can also close, and a mode in it then isn't listed.", "local_modes": [{"r²SCAN_wavenumber_cm⁻¹": 924, "degeneracy": 1, "lies": "13% above the host's phonon bands", "motion": "It mainly stretches O#2–O#1.", "shares_of_its_kinetic_energy": {"O#2": 0.5, "O#1": 0.49}, "moves_for_a_longest_of_1": {"O#1": "-0.45 -0.69 0.53", "O#2": "0.48 0.67 -0.57"}, "changes_of_bonds_with_those_moves": {"O#1–O#2": 1.98, "O#1–Zr#3": 0.31, "O#1–Hf#4": 0.41, "O#1–Hf#5": 0.42}, "isotopes_in_r²SCAN": [{"change": "¹⁸O in place of ¹⁶O at O#1", "wavenumber_cm⁻¹": 898, "shift_cm⁻¹": -25.2}, {"change": "¹⁸O in place of ¹⁶O at O#2", "wavenumber_cm⁻¹": 898, "shift_cm⁻¹": -26.1}], "by_method_cm⁻¹": {"r²SCAN": 924, "HSE06": 1007, "PBEsol": 916}, "methods'_range_as_%_of_their_mean": 9.6}], "light_atoms_in_r²SCAN": [{"atom": "O#1", "neighbours_Å": {"O#2": 1.481, "Zr#3": 2.191, "Hf#4": 2.264, "Hf#5": 2.469}, "principal_axes": [{"axis": "-0.45 -0.72 0.53", "force_constant_eV/Å²": 27.1, "own_wavenumber_cm⁻¹": 679, "quartiles_cm⁻¹": [230, 560, 920]}, {"axis": "-0.82 0.56 0.06", "force_constant_eV/Å²": 10.1, "own_wavenumber_cm⁻¹": 414, "quartiles_cm⁻¹": [370, 390, 410]}, {"axis": "0.35 0.41 0.85", "force_constant_eV/Å²": 4.8, "own_wavenumber_cm⁻¹": 286, "quartiles_cm⁻¹": [180, 230, 300]}]}], "bonds_by_method_Å": {"O#1–O#2": {"r²SCAN": 1.481, "HSE06": 1.45, "PBEsol": 1.474}}, "host_crystal": {"primitive_cell_Å": ["5.1136 0.0000 -0.0068", "0.0000 5.1816 0.0000", "-0.8647 0.0000 5.2237"], "supercell_matrices": {"96 sites": [[0, 0, -2], [2, 0, 1], [-1, -2, 0]]}}, "run_times": ["r²SCAN relaxation, force constants and local modes, in VASP, in the small cell (97 atoms): 1,890 s on 16 vCPUs (AMD EPYC).", "HSE06 relaxation and displacements, in VASP, in the small cell (97 atoms): 10,037 s on 32 vCPUs (AMD EPYC).", "PBEsol relaxation and displacements, in VASP, in the small cell (97 atoms): 879 s on 16 vCPUs (AMD EPYC).", "RPBE relaxation and displacements, in VASP, in the small cell (97 atoms): 989 s on 16 vCPUs (AMD EPYC).", "r²SCAN single point at another spin, in VASP, in the small cell (97 atoms): 179 s on 32 vCPUs (AMD EPYC)."]}